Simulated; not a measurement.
{"title": "Ordered monolayers of R–NH₂ (R = octadecyl) on bare β-Mo₂N(001), with an N-rich top layer", "method": "Plane-wave PAW DFT in VASP 6.6.1, at 0 K with no vibrations. rev-vdW-DF2 relaxed the structures, and r²SCAN+rVV10, optB88-vdW and BEEF-vdW are single points on those. The three vdW-DFs use VASP's recommended PAW datasets at 500 eV, and r²SCAN+rVV10 harder ones at 600 eV. The single points have real-space projectors, a dipole correction and on a metal a finer mesh of k-points than the relaxations. Smearing is Gaussian, of 0.15 eV on a metal and otherwise 0.03, and energies are extrapolated to none. At each density, rigid molecules with extended chains were packed from random starts, the learned potential PET-MAD-S with D3 relaxed and varied the best of those, and DFT relaxed the lowest few. The free molecule is the lowest of up to four conformers, with its chain extended.", "known_errors": "This kind of calculation missed our marks against measured monolayers, each of which was compared at its measured density, or else at the one with the lowest energy per molecule. For 33 layers the change of work function was off by 0.5 to 0.6 eV (69 to 87%, by the functional), mostly too negative, which is about as poor as guessing one value. Only 8 of those were measured from a clean face, and there rev-vdW-DF2 was off by 0.4 eV (56%). The tilts of 22 were off by 23° (109%), mostly too large. The thicknesses of 13 were off by 18%, and the densities of 18 by 19%, both mostly too small. The energies are unchecked. A second, harder search of 55 random layers found a packing over 0.1 eV lower for 3 of them, by up to 0.3 eV (16%). It moved their changes of work function, which depend strongly on the packing, by about 0.14 eV (12%) on average, and by up to 1.6 eV. Finer k-points moved 16 layers' energies by at most 0.02 eV (0.3% on average). The layer is a perfect crystal with at most three molecules in its cell, on a flat face. So small a cell can space the heads unevenly, which overstates a layer's crowding. A real layer has disordered chains, domains and pinholes, and may rebuild the face, as thiolates do on Cu, Ag and Au by binding adatoms. The search started from the stated form of the head, with acidic protons free to move, so another form may be lower. No barrier to forming the layer, or to its falling apart, was calculated. The energies leave out the entropy that a gas loses on binding, and any solvent, so they don't by themselves say which density forms. ", "face": {"name": "bare β-Mo₂N(001), with an N-rich top layer", "made": "The slab was cut from the bulk crystal, with 4 atomic layers. The lowest 2 are held at the bulk's places. A wide search with a learned potential then found this form, in which the second layer's N have moved up into the top one. In rev-vdW-DF2, in our DFT code and a larger cell, it's 1.7 eV per nm² lower than the relaxed cut. It keeps the lattice constants of r²SCAN+rVV10, and was relaxed again in each layer's own cell.", "caveat": "In r²SCAN+rVV10 this slab can have weak magnetic moments, which may be an artefact of the functional. The values here are with no spin. A layer may bind the face as it was cut so much more strongly as to undo this form, which the search didn't try."}, "molecule": {"formula": "C₁₈H₃₉N", "smiles": "NCCCCCCCCCCCCCCCCCC", "R": "octadecyl"}, "equation": "R–NH₂ → RNH₂*", "notation": "* marks what is on the face, and a negative energy is downhill from the clean face and the gas. A tilt is from the face's normal, and the thickness runs from the clean face's highest atom to each molecule's highest, both other than H, and is averaged over the cell's molecules. The change of work function is that of the vacuum level over the face, against that under the slab.", "layers": [{"molecules_per_nm²": 5.54, "area_per_molecule_Å²": 18.0, "molecules_in_the_cell": 1, "k_points": "10×10", "energy_of_the_equation_per_molecule_eV": {"rev-vdW-DF2": -2.35, "r²SCAN+rVV10": -2.54, "optB88-vdW": -3.0, "BEEF-vdW": -1.49}, "energy_per_area_in_rev-vdW-DF2_eV_per_nm²": -13.0, "change_of_work_function_eV": {"rev-vdW-DF2": -2.39, "r²SCAN+rVV10": -2.4, "optB88-vdW": -2.41}, "work_function_of_the_clean_slab_eV": {"rev-vdW-DF2": 3.99, "r²SCAN+rVV10": 3.63, "optB88-vdW": 4.0, "BEEF-vdW": 3.95}, "tilt_of_each_tail_degrees": [22], "thickness_Å": 23.4, "gauche_bonds_within_the_cell's_tails": 0, "each_molecule's_bonds_to_the_face_Å": ["N–Mo 2.30"], "packings_relaxed_with_the_potential": 64, "DFT's_other_packings_above_it_eV_per_molecule": [0.0, 0.02]}, {"molecules_per_nm²": 3.69, "area_per_molecule_Å²": 27.1, "molecules_in_the_cell": 2, "k_points": "5×7", "energy_of_the_equation_per_molecule_eV": {"rev-vdW-DF2": -2.55, "r²SCAN+rVV10": -2.72, "optB88-vdW": -3.17, "BEEF-vdW": -1.73}, "energy_per_area_in_rev-vdW-DF2_eV_per_nm²": -9.4, "change_of_work_function_eV": {"rev-vdW-DF2": -2.05, "r²SCAN+rVV10": -1.97, "optB88-vdW": -2.04}, "work_function_of_the_clean_slab_eV": {"rev-vdW-DF2": 4.0, "r²SCAN+rVV10": 3.64, "optB88-vdW": 4.0, "BEEF-vdW": 3.96}, "tilt_of_each_tail_degrees": [52, 51], "thickness_Å": 16.4, "gauche_bonds_within_the_cell's_tails": 0, "each_molecule's_bonds_to_the_face_Å": ["N–Mo 2.28", "N–Mo 2.32"], "packings_relaxed_with_the_potential": 80, "DFT's_other_packings_above_it_eV_per_molecule": [0.0, 0.05]}], "between_the_densities": {"molecules_per_nm²_with_the_lowest_energy_per_molecule": {"rev-vdW-DF2": 3.69, "r²SCAN+rVV10": 3.69, "optB88-vdW": 3.69, "BEEF-vdW": 3.69}, "one_density_is_within_0.05_eV_of_the_lowest_in_every_method": true, "energy_of_each_added_molecule_eV": {"from 3.69 to 5.54 per nm²": {"rev-vdW-DF2": -2.0, "r²SCAN+rVV10": -2.2, "optB88-vdW": -2.7, "BEEF-vdW": -1.0}}, "note": "An added molecule's energy is a small difference between two layers, which magnifies their errors several times."}, "structure_of_one_layer": {"molecules_per_nm²": 5.54, "cell_Å": [[3.004, -3.004, 0.0], [3.004, 3.004, 0.0], [0.0, 0.0, 48.0]], "atoms_Å": ["Mo 3.00 0.00 1.00 held", "N 1.50 -1.50 1.11 held", "Mo 0.00 0.00 1.22 held", "Mo 1.50 1.50 2.97 held", "N 3.00 0.00 3.09 held", "Mo 1.50 -1.50 3.20 held", "Mo 3.02 3.03 5.06", "Mo 3.00 -0.05 5.13", "Mo 1.41 -1.52 6.99", "N 3.03 3.09 7.12", "Mo 1.63 1.49 6.98", "N 3.03 -0.11 7.21", "N 1.65 -1.34 9.27", "C 1.36 -2.33 10.32", "C 2.14 -2.06 11.60", "C 1.92 -3.08 12.72", "C 2.76 -2.78 13.96", "C 2.57 -3.78 15.10", "C 3.42 -3.47 16.33", "C 3.24 -4.46 17.48", "C 4.09 -4.14 18.71", "C 3.91 -5.12 19.86", "C 4.76 -4.80 21.09", "C 4.57 -5.79 22.24", "C 5.43 -5.48 23.46", "C 5.24 -6.47 24.62", "C 6.10 -6.16 25.84", "C 5.90 -7.15 26.99", "C 6.76 -6.85 28.22", "C 6.53 -7.83 29.37", "C 7.40 -7.56 30.60", "H 1.23 -0.42 9.49", "H 2.67 -1.18 9.22", "H 1.61 -3.33 9.91", "H 0.27 -2.32 10.51", "H 3.22 -2.04 11.34", "H 1.90 -1.05 11.97", "H 2.17 -4.10 12.34", "H 0.85 -3.11 12.99", "H 2.52 -1.77 14.33", "H 3.83 -2.75 13.68", "H 2.81 -4.80 14.74", "H 1.50 -3.81 15.39", "H 3.18 -2.45 16.69", "H 4.49 -3.44 16.04", "H 3.48 -5.48 17.13", "H 2.17 -4.48 17.78", "H 5.16 -4.12 18.41", "H 3.86 -3.11 19.06", "H 2.84 -5.14 20.16", "H 4.14 -6.14 19.51", "H 5.83 -4.79 20.79", "H 4.53 -3.78 21.44", "H 3.51 -5.80 22.54", "H 4.80 -6.81 21.89", "H 5.21 -4.45 23.82", "H 6.50 -5.47 23.17", "H 5.46 -7.49 24.26", "H 4.17 -6.47 24.91", "H 5.89 -5.14 26.19", "H 7.17 -6.16 25.54", "H 4.83 -7.14 27.29", "H 6.11 -8.18 26.64", "H 6.56 -5.82 28.57", "H 7.83 -6.87 27.93", "H 5.47 -7.80 29.66", "H 6.72 -8.86 29.01", "H 7.20 -6.56 31.01", "H 8.47 -7.61 30.35", "H 7.21 -8.29 31.40"]}, "run_times": ["rev-vdW-DF2 relaxation of a molecule in VASP, with the learned potential PET-MAD-S choosing the steps, 2 runs (58 atoms): 467 to 495 s each on 32 vCPUs (AMD EPYC).", "single points of a molecule in VASP, in rev-vdW-DF2, optB88-vdW, BEEF-vdW (58 atoms): 461 s on 32 vCPUs (AMD EPYC).", "single points of a molecule in VASP, in r²SCAN+rVV10 (58 atoms): 605 s on 32 vCPUs (AMD EPYC).", "search over packings with the learned potential PET-MAD-S and D3 (70 atoms): 195 s on 16 vCPUs (Intel Xeon).", "rev-vdW-DF2 relaxation in VASP, with the learned potential PET-MAD-S choosing the steps, 6 runs (70 to 152 atoms): 1,558 to 23,588 s each on 32 vCPUs (AMD EPYC, Intel Xeon).", "rev-vdW-DF2 relaxation in VASP, with the learned potential PET-MAD-S choosing the steps, 3 runs (12 to 36 atoms): 1,173 to 4,128 s each on 16 vCPUs (AMD EPYC).", "single points in VASP, in rev-vdW-DF2, optB88-vdW, BEEF-vdW, 2 runs (70 to 152 atoms): 1,893 to 5,535 s each on 32 vCPUs (AMD EPYC, Intel Xeon).", "single points in VASP, in r²SCAN+rVV10, 4 runs (12 to 152 atoms): 1,781 to 19,540 s each on 32 vCPUs (AMD EPYC, Intel Xeon).", "single points in VASP, in rev-vdW-DF2, with spin, 2 runs (70 to 152 atoms): 893 to 3,403 s each on 32 vCPUs (AMD EPYC).", "single points in VASP, in rev-vdW-DF2, optB88-vdW, BEEF-vdW, 2 runs (12 to 36 atoms): 1,320 to 6,745 s each on 16 vCPUs (AMD EPYC).", "search over packings with the learned potential PET-MAD-S and D3 (152 atoms): 478 s on 32 vCPUs (Intel Xeon).", "rev-vdW-DF2 relaxation in VASP, with ASE's BFGS choosing the steps (152 atoms): 19,582 s on 32 vCPUs (Intel Xeon).", "rev-vdW-DF2 relaxation in VASP, with ASE's BFGS choosing the steps (36 atoms): 4,269 s on 16 vCPUs (Intel Xeon)."]}